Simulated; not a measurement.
{"film": "amorphous In₂O₃", "defect": "one added O", "series": "Added O atoms in amorphous In₂O₃, from site to site", "method": "Plane-wave PAW DFT in our DFT code, at the one k-point (¼, ¼, ¼) and at the film's own fixed lattice. r²SCAN found the structures, with the middle of a smooth cutoff at 330 eV in the searches and then at 540 eV. HSE06, DD-PBE0 and HISS are single points at those structures, at 510 eV. DD-PBE0 has 1/ε∞ = 0.243 of exact exchange, by the film's calculated ε∞, and HISS is a double range-separated hybrid. An even number of electrons was relaxed without spin, and then tested for a lower magnetic state in r²SCAN, but in the hybrids only at a peroxide's saddles with a narrow gap. \"HSE06, relaxed\" is no single point, but has each structure converged again in HSE06. At each charge DFT relaxed starting structures about the site. Where a first round of those gave a form of the wanted sort, with an even number of electrons, a learned potential proposed more. The lowest form of that sort was taken, which needn't be the lowest in the cell. Where hops were searched, it then settled, step by step, into any lower minimum that it reaches with its charge kept, either over less than 0.2 eV or, if that minimum is no hop away, by a way no higher than its lowest hop. The film wasn't annealed about it. At −2 the added O is an oxide ion like the rest, and is taken to be the one that is left over when all O are matched to the perfect film's sites by the least movement. At 0 two O are bonded, as a peroxide. The first starts lay within about 3.5 Å of the chosen O, and were followed wherever they relaxed to. The charge −1, which has one hole within 4.2 Å of the added O, was searched from their forms. A single hole counts as trapped if two atoms have at least 0.45 of its spin in r²SCAN, by Hirshfeld's moments. r²SCAN tends to spread a hole, and to distort the film too little about it. It may find none where a hybrid would, and the hybrids' single points may bind one too weakly. That, or a missed form, would make the correlation energy U too low. So a hole was also relaxed in HSE06 directly, with the metals pushed back from one O near the defect, and the spin set there. It began from r²SCAN's lowest minimum, or from the form with no hole, and r²SCAN's starts may include its result. In \"HSE06, relaxed\", levels and comparisons between sites take the lower of the two forms, unless that hole went over 4.2 Å away. Where it's over 0.1 eV the lower, those comparisons leave out the other methods' values that involve this charge, as a film's means always do. They leave out those values in every method where HSE06's hole didn't stay at the defect, and r²SCAN's lies over 0.2 eV above one that spread or went elsewhere. A hop moves the defect by over 1.5 Å, or changes which anions are bonded to each other. It keeps its charge all the way, and in r²SCAN has a barrier back of at least 0.15 eV. Ways on which the charge leaves for a band weren't aimed at, and don't count. An oxide ion often moves by pushing on the next, so any O within 3 Å of it may make that move. But where the spare's own place moves no more than 1.5 Å, it's called a rearrangement, and isn't ranked among the ion's hops. A peroxide's paths were searched without spin, so a lower one on which its two holes part would be missed. A hop's barrier is r²SCAN's highest saddle over the start, with no zero-point energy or correction for images. Where it has several, those within 0.1 eV of that one were tested too, and some lower ones, as where its prefactor is large. So was every saddle at which a peroxide's bond is over 1.6 Å long, or shared with a third O, as the hybrids raise those. Its rate adds the waiting time over any of them that lengthens the wait by a quarter or more in some method. An untested one may still be the slowest. A rate is along that one way, and counts no time in any minimum but the start. A hop's end may fall further. A single hop may be undone, so these aren't the activation energies of diffusion. Climbing-image nudged elastic bands (NEBs) ran towards the likeliest neighbouring minima. A saddle was sought at each hump, and any that converged was relaxed down both sides, until saddles, or NEBs with no hump, joined the two ends, or a few rounds had run. The lowest hops found are given, with each sort of end in turn. Rates are from harmonic transition-state theory with quantum modes and no thermal expansion, times Skodje and Truhlar's tunnelling factor for a parabolic barrier. A prefactor is one saddle's rate divided by exp(−barrier/kT), so it includes the zero-point energy, which the barrier leaves out. Every method's rate has r²SCAN's prefactor, in which any other mode within 15 cm⁻¹ of zero counts as 15. The modes are the whole cell's, at the lower cutoff. Structures and charges are r²SCAN's. A way that was still unjoined after a few rounds of NEBs was dropped, unless those put it under every joined hop, in which case more were run. In, Ga and Zn count as bonded to O, F or N within 2.65, 2.35 and 2.5 Å, and to Cl within 0.35 more. Two anions are bonded within 2.1 Å, or 2.3 with Cl. A metal's count of O leaves out an added O₂. Its bond to O is broken or made if it passes that length by 0.15 Å on both sides.", "film's_making": "The film is modelled by 7 cubic, periodic and stoichiometric cells of 180 atoms, with no surface and no hydrogen of their own. A learned potential cooled each from a melt, at 30 K/ps from 1,900 to 700 K, at no pressure. Most compositions were cooled more slowly, but those like this one then tend to crystallise. 5 more of this film's cells were dropped for beginning to crystallise. r²SCAN relaxed the cells to zero pressure, though a cube keeps a shear stress of about 1 GPa, and aged them: it put a vacancy (neutral, and +2) or a proton at each O, or a hydride beside each metal atom, relaxed, undid that and relaxed again, and kept any form that was over 0.04 eV lower with no O–O or metal–metal bond. A wider search can still find lower ones. A sputtered or ALD film isn't made so, and its structure may differ.", "known_errors": "At 14 sites of seven such defects in two compositions, r²SCAN's search was repeated with about twice the starts and paths. Two, of F and Cl in an O's place, found lower starts and hadn't ended. Of the others' 14 lowest barriers, eight stayed within 0.05 eV, and six fell, by 3 to 23%, so a lower hop is often missed. Converged again in cells four times as large, in r²SCAN at the lower cutoff, 13 barriers moved by 0.06 eV (root mean square; 4% of their mean), and one of them by about 20%. Another, which moves 26 atoms, didn't converge there. At the same structures, 94 r²SCAN barriers, none of them O₂'s, differed in VASP by 0.05 eV (root mean square; 4% of their mean), and the oxide ion's by 9%. Against the RPA at the same structures, 131 barriers of F, Cl, N₂ and the oxide ion differed by 8% in r²SCAN, 4% in HSE06, 5% in DD-PBE0 and 14% in HISS (root mean squares, over their mean of 1.3 eV). But 31 of a peroxide were on average 5% under the RPA's in r²SCAN, and 28% over it in HSE06, 33% in DD-PBE0 and 55% in HISS. These defects' prefactors weren't tested, and nor was the harmonic approximation.", "lab_check": "We know of no measured barrier or rate that is surely this defect's, so these values are unchecked.", "cell": {"atoms": "In72 O108", "side_Å": 13.45, "film's_density_g/cm³": 6.77}, "site": "cell 6, site 162, an O that was chosen at random, apart from its cell's others", "charges": [{"charge": "−2", "start": {"it_is": "an oxide ion", "its_anions": [{"atom": "O", "its_metals_(and_how_many_O_each_has)": "In at 2.16 Å (6 O), In at 2.18 Å (5 O), In at 2.20 Å (6 O), In at 2.27 Å (6 O)", "Bader_charge_e": -1.31}]}, "other_charges'_lowest_forms,_with_electrons_at_the_conduction_edge": {"0": {"away_Å": 1.8, "over_this_start,_with_that_move_but_no_barrier_eV": {"r²SCAN": 1.47, "HSE06": 1.67, "DD-PBE0": 2.23, "HISS": 2.63, "HSE06, relaxed": 1.72}}, "−1": {"away_Å": 0.0, "over_this_start,_with_that_move_but_no_barrier_eV": {"r²SCAN": 0.73, "HSE06": 1.01, "DD-PBE0": 1.29, "HISS": 1.48, "HSE06, relaxed": 1.03}}}, "search": "22 relaxations at neighbouring places, 12 NEBs and 12 saddles, some of which may be the same", "hops": [{"hop": "the spare oxide ion moves on", "the_spare's_place_moves,_whichever_O_takes_it,_by_Å": 4.64, "saddles_on_the_way": 2, "film's_change": {"furthest_move": "O by 2.35 Å", "move_over_0.5_Å": "5 O and 1 In", "bonds_broken": "4 In–O", "bonds_made": "4 In–O"}, "saddle": {"its_unstable_mode_moves_most": "O", "moving_O's_metals": "In at 2.13 Å (6 O), In at 2.18 Å (6 O), In at 2.19 Å (5 O)", "atoms_within_3.5_Å_of_the_moving_O_xyz": "O 0.00 0.00 0.00; In 0.22 -1.13 1.78; In 0.20 1.56 -1.51; In -1.83 -0.95 -0.75; O -0.96 0.11 -2.40; O -0.87 -2.45 0.37; O 2.35 1.14 -0.97; In 2.24 -0.90 -1.48; O -0.77 0.47 2.68; In -1.63 1.93 1.34; O -0.36 2.92 -0.12; O 2.15 0.27 2.00; O -2.98 0.34 0.50; O 1.02 -2.44 -2.15", "imaginary_wavenumber_cm⁻¹": 134}, "end": {"it_is": "an oxide ion", "its_anions": [{"atom": "O", "its_metals_(and_how_many_O_each_has)": "In at 2.15 Å (6 O), In at 2.19 Å (5 O), In at 2.25 Å (6 O), In at 2.38 Å (5 O)", "Bader_charge_e": -1.28}]}, "end_over_the_start_eV": {"r²SCAN": 1.28, "HSE06": 1.44, "DD-PBE0": 1.43, "HISS": 1.73}, "barrier_eV": {"r²SCAN": 1.47, "HSE06": 1.61, "DD-PBE0": 1.6, "HISS": 1.87, "HSE06, relaxed": 1.58}, "barrier's_range_across_methods": {"eV": 0.4, "percent_of_their_mean": 25}, "zero-point_change_eV": -0.07, "rates": {"100 °C": {"prefactor_THz": 520.0, "log10_of_the_rate_per_second": {"r²SCAN": -5.1, "HSE06": -7.0, "DD-PBE0": -6.9, "HISS": -10.5, "HSE06, relaxed": -6.6}, "range_in_decades": 5.4}, "250 °C": {"prefactor_THz": 430.0, "log10_of_the_rate_per_second": {"r²SCAN": 0.5, "HSE06": -0.9, "DD-PBE0": -0.8, "HISS": -3.4, "HSE06, relaxed": -0.6}, "range_in_decades": 3.8}, "400 °C": {"prefactor_THz": 400.0, "log10_of_the_rate_per_second": {"r²SCAN": 3.6, "HSE06": 2.6, "DD-PBE0": 2.6, "HISS": 0.6, "HSE06, relaxed": 2.8}, "range_in_decades": 3.0}}, "notes": ["At the end, relaxing in HSE06 led to another structure, with a move of 1.1 Å, so that has no value."]}, {"hop": "the spare oxide ion moves on", "the_spare's_place_moves,_whichever_O_takes_it,_by_Å": 4.08, "saddles_on_the_way": 1, "film's_change": {"furthest_move": "O by 2.65 Å", "move_over_0.5_Å": "6 O and 1 In", "bonds_broken": "5 In–O", "bonds_made": "6 In–O"}, "saddle": {"its_unstable_mode_moves_most": "O", "moving_O's_metals": "In at 2.04 Å (5 O), In at 2.08 Å (5 O), In at 2.21 Å (5 O)", "atoms_within_3.5_Å_of_the_moving_O_xyz": "O 0.00 0.00 0.00; In 1.33 -1.50 -0.35; In -1.74 -0.55 0.99; In 1.18 1.83 0.38; O 2.57 0.40 -0.19; O -0.56 2.43 -0.85; O -0.50 -1.82 2.13; O -2.83 0.45 -0.60; O -2.05 1.41 1.82; In -1.78 1.29 -2.18; O -0.13 -3.07 -0.52; O 1.75 -1.08 -2.39", "imaginary_wavenumber_cm⁻¹": 66}, "end": {"it_is": "an oxide ion", "its_anions": [{"atom": "O", "its_metals_(and_how_many_O_each_has)": "In at 2.11 Å (5 O), In at 2.16 Å (6 O), In at 2.21 Å (6 O), In at 2.53 Å (6 O)", "Bader_charge_e": -1.28}]}, "end_over_the_start_eV": {"r²SCAN": 1.04, "HSE06": 1.2, "DD-PBE0": 1.19, "HISS": 1.46, "HSE06, relaxed": 1.2}, "barrier_eV": {"r²SCAN": 1.72, "HSE06": 1.67, "DD-PBE0": 1.68, "HISS": 1.74, "HSE06, relaxed": 1.65}, "barrier's_range_across_methods": {"eV": 0.09, "percent_of_their_mean": 5}, "zero-point_change_eV": 0.02, "rates": {"100 °C": {"prefactor_THz": 1.6, "log10_of_the_rate_per_second": {"r²SCAN": -11.0, "HSE06": -10.4, "DD-PBE0": -10.5, "HISS": -11.3, "HSE06, relaxed": -10.1}, "range_in_decades": 1.2}, "250 °C": {"prefactor_THz": 1.8, "log10_of_the_rate_per_second": {"r²SCAN": -4.3, "HSE06": -3.9, "DD-PBE0": -3.9, "HISS": -4.5, "HSE06, relaxed": -3.7}, "range_in_decades": 0.8}, "400 °C": {"prefactor_THz": 1.8, "log10_of_the_rate_per_second": {"r²SCAN": -0.6, "HSE06": -0.3, "DD-PBE0": -0.3, "HISS": -0.7, "HSE06, relaxed": -0.1}, "range_in_decades": 0.7}}}], "barriers_of_the_other_hops_that_were_found,_in_r²SCAN_at_the_lower_cutoff_eV": [2.39], "notes": ["In r²SCAN, HSE06, DD-PBE0, HISS and relaxed HSE06, another charge's lowest form lies under the top of every hop that was found, so it may sooner change its charge. Doing so in place may take more."]}, {"charge": "0", "start": {"it_is": "a peroxide ion", "bonds": ["O–O at 1.495 Å"], "its_anions": [{"atom": "O", "its_metals_(and_how_many_O_each_has)": "In at 2.21 Å (5 O), In at 2.42 Å (6 O)", "Bader_charge_e": -0.73}, {"atom": "O", "its_metals_(and_how_many_O_each_has)": "In at 2.25 Å (5 O), In at 2.32 Å (5 O), In at 2.56 Å (6 O)", "Bader_charge_e": -0.75}]}, "other_charges'_lowest_forms,_with_electrons_at_the_conduction_edge": {"−1": {"away_Å": 1.8, "over_this_start,_with_that_move_but_no_barrier_eV": {"r²SCAN": -0.74, "HSE06": -0.66, "DD-PBE0": -0.93, "HISS": -1.15, "HSE06, relaxed": -0.7}}, "−2": {"away_Å": 1.8, "over_this_start,_with_that_move_but_no_barrier_eV": {"r²SCAN": -1.47, "HSE06": -1.67, "DD-PBE0": -2.23, "HISS": -2.63, "HSE06, relaxed": -1.72}}}, "search": "42 relaxations at neighbouring places, 37 NEBs and 48 saddles, some of which may be the same", "hops": [{"hop": "the O–O bond passes to another pair of O", "saddles_on_the_way": 4, "film's_change": {"furthest_move": "O by 2.75 Å", "move_over_0.5_Å": "8 O and 2 In", "bonds_broken": "5 In–O", "bonds_made": "8 In–O"}, "saddle": {"its_unstable_mode_moves_most": "O", "bonds": ["O–O at 1.899 Å", "O–O at 2.019 Å"], "its_anions": [{"atom": "O", "its_metals_(and_how_many_O_each_has)": "In at 2.17 Å (5 O), In at 2.20 Å (6 O), In at 2.23 Å (5 O), In at 2.64 Å (6 O)", "Bader_charge_e": -1.02}, {"atom": "O", "its_metals_(and_how_many_O_each_has)": "In at 2.25 Å (5 O), In at 2.30 Å (6 O), In at 2.42 Å (6 O)", "Bader_charge_e": -0.68}, {"atom": "O", "its_metals_(and_how_many_O_each_has)": "In at 2.18 Å (6 O), In at 2.21 Å (6 O), In at 2.38 Å (6 O), In at 2.45 Å (6 O)", "Bader_charge_e": -1.1}], "moving_O's_metals": "In at 2.25 Å (5 O), In at 2.30 Å (6 O), In at 2.42 Å (6 O)", "atoms_within_3.5_Å_of_the_moving_O_xyz": "O 0.00 0.00 0.00; O 0.05 -1.55 1.09; O -0.32 1.64 -1.13; In -2.00 -0.82 0.64; In 1.38 -1.73 -0.67; In 1.63 1.78 0.23; O 2.61 0.13 -0.51; O -2.15 1.14 1.39; O -2.38 -0.69 -1.42; O 0.39 2.65 1.64; In -1.26 2.99 0.34; In -1.76 0.94 -2.60; O 0.97 0.07 3.21; In -0.67 1.34 3.08; O -0.10 -3.28 -1.03; O 1.73 -1.30 -2.71", "imaginary_wavenumber_cm⁻¹": 336}, "end": {"it_is": "a peroxide ion", "bonds": ["O–O at 1.497 Å"], "its_anions": [{"atom": "O", "its_metals_(and_how_many_O_each_has)": "In at 2.12 Å (5 O), In at 2.26 Å (6 O)", "Bader_charge_e": -0.7}, {"atom": "O", "its_metals_(and_how_many_O_each_has)": "In at 2.17 Å (6 O), In at 2.42 Å (6 O), In at 2.43 Å (6 O)", "Bader_charge_e": -0.72}]}, "end_over_the_start_eV": {"r²SCAN": -0.38, "HSE06": -0.27, "DD-PBE0": -0.28, "HISS": -0.15, "HSE06, relaxed": -0.27}, "barrier_eV": {"r²SCAN": 0.98, "HSE06": 1.44, "DD-PBE0": 1.44, "HISS": 1.86, "HSE06, relaxed": 1.44}, "barrier's_range_across_methods": {"eV": 0.88, "percent_of_their_mean": 61}, "zero-point_change_eV": -0.07, "rates": {"100 °C": {"prefactor_THz": 46.0, "log10_of_the_rate_per_second": {"r²SCAN": 0.4, "HSE06": -5.8, "DD-PBE0": -5.8, "HISS": -11.4, "HSE06, relaxed": -5.8}, "range_in_decades": 11.9}, "250 °C": {"prefactor_THz": 33.0, "log10_of_the_rate_per_second": {"r²SCAN": 4.1, "HSE06": -0.4, "DD-PBE0": -0.4, "HISS": -4.4, "HSE06, relaxed": -0.4}, "range_in_decades": 8.5}, "400 °C": {"prefactor_THz": 28.0, "log10_of_the_rate_per_second": {"r²SCAN": 6.1, "HSE06": 2.6, "DD-PBE0": 2.6, "HISS": -0.5, "HSE06, relaxed": 2.7}, "range_in_decades": 6.6}}}], "barriers_of_the_other_hops_that_were_found,_in_r²SCAN_at_the_lower_cutoff_eV": [0.98, 1.34, 1.53, 1.62, 1.68, 2.28], "notes": ["While its hops were searched, it settled 0.06 eV under the first search's lowest form, in r²SCAN, and they start from there.", "r²SCAN's search also met a minimum 0.38 eV under the start, with the defect 2.9 Å away and 9 of the atoms moved by over 0.5 Å.", "In r²SCAN, HSE06, DD-PBE0, HISS and relaxed HSE06, another charge's lowest form lies under the top of every hop that was found, so it may sooner change its charge in a film that has free electrons. Doing so in place may take more."]}], "note_on_the_runs": "A run of rough relaxations has up to four, with the time of all and the steps of the longest.", "run_times": ["rough r²SCAN relaxations of a search, in our DFT code, 24 runs (181 atoms): 412 to 2,500 s each on 4 vCPUs (AMD EPYC, AMD EPYC 9755, Intel Xeon).", "rough r²SCAN bands, with their saddles and descents, in our DFT code, 49 runs (181 atoms): 602 to 7,123 s each on 4 vCPUs (AMD EPYC, AMD EPYC 9755, Intel Xeon).", "r²SCAN saddle search and single point, in our DFT code, 3 runs (181 atoms): 230 to 463 s each on 8 vCPUs (AMD EPYC, AMD EPYC 9755).", "single points in HSE06, DD-PBE0, HISS, with the search for lower states, in our DFT code, 6 runs (181 atoms): 38 to 42 s each on one H100.", "HSE06 saddle search and single point, in our DFT code, 3 runs (181 atoms): 30 to 33 s each on one H100.", "r²SCAN relaxation and single point, in our DFT code, 3 runs (181 atoms): 233 to 316 s each on 8 vCPUs (AMD EPYC).", "HSE06 relaxation and single point, in our DFT code, 3 runs (181 atoms): 21 to 26 s each on one H100.", "the whole cell's rough r²SCAN force constants, by finite differences, in our DFT code, 5 runs (181 atoms): 213 to 288 s each on one H100."]}